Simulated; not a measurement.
{"formula": "LiNd3SiS7", "space_group": "P6_3", "property": "effective masses", "method": {"name": "r²SCAN without spin–orbit coupling or phonons, as the bare bands' conductivity masses, averaged over each edge's carriers at 300 K", "program": "Our DFT code and BoltzTraP2 26.3.1", "known_error": "We have no test with 4f electrons in the core, and in our tests against HSE06 with spin–orbit coupling, r²SCAN's mean masses were 8% off for the electrons of 12 semiconductors and 13% off for the holes of nine, which were mostly too light."}, "notes": ["A carrier's mass is the harmonic mean over directions.", "The distance to the next band is the least at one k-point, among the states within 0.1 eV of the edge.", "Real 4f levels, which are left out, can lie within the gap, and then take the place of a band edge.", "The remaining notes are on the crystal's structure and ground state.", "Nd is calculated as trivalent, with its 4f electrons held in the core, so their moment and levels are left out. Its PAW file is pslibrary's, regenerated with an added f projector that was set by agreement with VASP.", "The gap in r²SCAN is usually too narrow, but the 4f levels that are left out, above all Pr's and Tb's, can really lie inside a wide gap, and make the real one narrower still."], "values": {"electron_mass_mₑ": 0.85, "electron_masses_by_direction_mₑ": {"in the ab plane": 1.1, "along c": 0.57}, "electron_density_of_states_mass_mₑ": 1.3, "effective_density_of_conduction_states_at_300_K_per_cm3": 3.8e+19, "conduction_bottom_at": "K", "distance_to_the_next_conduction_band_eV": 0.5, "hole_mass_mₑ": 1.0, "hole_masses_by_direction_mₑ": {"in the ab plane": 4.2, "along c": 0.41}, "hole_density_of_states_mass_mₑ": 1.5, "effective_density_of_valence_states_at_300_K_per_cm3": 4.8e+19, "valence_top_at": "Γ", "distance_to_the_next_valence_band_eV": 0.01}, "structure": {"cell": {"a": 10.203, "c": 5.733}, "sites": [["Li", "2a", 0, 0, 0], ["Nd", "6c", 0.1244, 0.3577, 0.2597], ["Si", "2b", "1/3", "2/3", 0.8461], ["S", "2b", "1/3", "2/3", 0.4807], ["S", "6c", 0.0846, 0.2447, 0.742], ["S", "6c", 0.1133, 0.5897, 0.9885]], "relaxed_in": "r²SCAN", "starting_structure": "a guess, made by putting other elements into another crystal's structure, and relaxing or resizing it with learned potentials"}, "ground_state": {"method": "r²SCAN", "program": "our DFT code", "energy_above_hull_meV_per_atom": 0, "magnetic_order_without_4f_moments": "none"}, "run_times": {"this_property": ["Our DFT code, r²SCAN single point with band energies, 6 runs (24 atoms, 36 k-points): from 10 s (bands at 16 k-points) to 2.2 min (bands at 320 k-points) on 16 vCPUs (Intel Xeon), summing to 5.9 min.", "BoltzTraP2, band interpolation and Boltzmann transport (24 atoms, 5 bands, 247 irreducible k-points): 6 s on 4 vCPUs (AMD EPYC).", "Together these used 95 vCPU-minutes."]}}